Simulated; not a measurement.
{"formula": "Ca3Si2N2", "space_group": "P2_1/m", "property": "Bader charges", "method": {"name": "r²SCAN, with Bader's analysis of the density", "program": "our DFT code", "known_error": "In our tests on over 100 crystals, our DFT code's and VASP's mean charges of an element differed by 0.01 e in the median, and by about 0.3 e at most, in perchlorates, where our DFT code's match a calculation with all the electrons."}, "notes": ["Sites are numbered by element in the order of the structure's list, and are given only where an element's atoms differ by 0.05 e or more.", "A Bader charge is not an oxidation state: in a salt it's usually smaller, and in an alloy it also counts how the atoms share the space.", "Our own script averages the atoms' charges, and gives any maximum of the density on a bond between two like atoms of a non-metal or metalloid to those atoms.", "Electrons between the atoms, as in an electride, count as an atom's unless the density has a maximum there."], "values": {"mean_charges_e": {"Ca": 1.44, "Si": 0.03, "N": -2.18}, "charges_of_unlike_sites_e": {"Si1": 1.06, "Si2": -1.0}, "mean_basin_volumes_Å3": {"Ca": 13.7, "Si": 25.3, "N": 18.9}}, "structure": {"cell": {"a": 8.435, "b": 3.665, "c": 9.059, "beta": 112.24}, "sites": [["Ca", "2e", 0.0243, 0.25, 0.1712], ["Ca", "2e", 0.6152, 0.25, 0.8544], ["Ca", "2e", 0.8177, 0.25, 0.4425], ["Si", "2e", 0.2507, 0.25, 0.8476], ["Si", "2e", 0.4157, 0.25, 0.4449], ["N", "2e", 0.0691, 0.25, 0.6742], ["N", "2e", 0.1868, 0.25, 0.0082]], "relaxed_in": "r²SCAN", "starting_structure": "a guess, made by putting other elements into a known structure and scaling its cell"}, "ground_state": {"method": "r²SCAN", "program": "our DFT code", "energy_above_hull_meV_per_atom": 87, "magnetic_order": "none"}, "run_times": {"this_property": ["Our DFT code, r²SCAN single point with Bader charges (14 atoms, 350 k-points): 14 s on 16 vCPUs (AMD EPYC)."]}}